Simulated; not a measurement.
{"formula": "Hf6BBi2", "space_group": "P-62m", "property": "orbital make-up of the electronic states", "method": {"name": "r²SCAN, with Löwdin's projections of the states", "program": "our DFT code", "known_error": "In our tests on 61 crystals, our DFT code and VASP agreed within 0.05 eV on a centre and 1 point on a share nine times in ten, but another choice of orbitals often changes a share by 10 to 60% of itself, and typically moves a centre by 0.1 eV, or by 0.3 for an early metal's d and 0.7 for a metal's p."}, "notes": ["Our DFT code projects the states on free atoms' orbitals, made orthogonal by Löwdin's method, and our own script averages over energy, so counts and shares are approximate.", "A shell's centre is the mean energy of the middle 80% of its filled states, over all its element's atoms, and its marks are the means around their 10% and 90% points. Its count includes its share of the bonds, so a formally empty shell has one too.", "Energies are from the Fermi level, and states are counted down to −17 eV. A shell may have gaps between its marks, so its centre is a mean and needn't be a level. Weight in a distant band can pull a mark far out, and the centre too.", "Densities of states are of both spins, and are converged to about 5%, except beside narrow peaks and in dips. Those at the Fermi level are averaged over about 0.1 eV, so beside a steep edge they take in its tail.", "The rest of the states lies in shells that aren't named, such as most elements' outer s, or in no orbital, as between the atoms. Most metals' empty p shells aren't projected on, so their neighbours' counts and shares take in part of that weight.", "These states are calculated without spin–orbit coupling, which would split Bi 6p and Hf 5d."], "values": {"filled_shells": {"Hf 5d": {"electrons_per_atom": 3.1, "centre_eV": -2.12, "lower_mark_eV": -5.9, "upper_mark_eV": -0.6}, "B 2p": {"electrons_per_atom": 2.6, "centre_eV": -2.96, "lower_mark_eV": -4.7, "upper_mark_eV": -1.6}, "Bi 6s": {"electrons_per_atom": 1.5, "centre_eV": -12.33, "lower_mark_eV": -13.0, "upper_mark_eV": -9.7}, "Bi 6p": {"electrons_per_atom": 3.5, "centre_eV": -4.08, "lower_mark_eV": -5.9, "upper_mark_eV": -2.0}}, "states_at_the_fermi_level_per_eV_per_atom": 0.29, "mean_states_per_eV_per_atom_in_ranges_from_the_fermi_level": {"−1.5 to 0 eV": 0.77, "−0.3 to 0 eV": 0.38, "0 to 0.3 eV": 0.26, "0 to 1.5 eV": 0.7}, "shares_at_the_fermi_level_percent": {"Hf 5d": 89, "Bi 6p": 6, "B 2p": 2, "the rest": 4}, "states_at_the_fermi_level_per_eV_per_atom_of_its_element": {"Hf 5d": 0.39, "B 2p": 0.04, "Bi 6s": 0.002, "Bi 6p": 0.075}}, "structure": {"cell": {"a": 7.551, "c": 3.746}, "sites": [["Hf", "3f", 0.3791, 0, 0], ["Hf", "3g", 0.7743, 0, 0.5], ["B", "1a", 0, 0, 0], ["Bi", "2d", "1/3", "2/3", 0.5]], "relaxed_in": "r²SCAN", "starting_structure": "a guess, made by putting other elements into a structure that a learned potential had relaxed, and scaling its cell"}, "ground_state": {"method": "r²SCAN", "program": "our DFT code", "energy_above_hull_meV_per_atom": 0, "magnetic_order": "none"}, "notes_on_the_results": {"notes": ["Within 1.5 eV of the Fermi level the density of states, per eV and atom and averaged over about 0.1 eV, is highest (1.57) at −1.30 eV. It stays above half of that from −1.53 to −0.93 eV, which reaches beyond those 1.5 eV. Within 1.5 eV of the Fermi level it is lowest (0.24) at +0.15 eV."]}, "run_times": {"this_property": ["Our DFT code, r²SCAN single point with density of states (9 atoms, 360 k-points, 1,800-point k-mesh for the density of states): 33 s on 16 vCPUs (AMD EPYC)."]}}